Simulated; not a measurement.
{"material": "P-4m2 HgCdTe₂(100) [zincblende (110)] on Cmcm InI(010)", "family": "junctions of semiconductors and insulators", "design": {"substrate": "InI", "film": "HgCdTe2", "fit": 1}, "method": "One abrupt interface between two stoichiometric slabs in vacuum, at 0 K, with the film strained to the substrate. Indices are on the axes of each space group's standard setting. Each crystal was relaxed beforehand in r²SCAN+rVV10 in VASP. The learned potential PET-MAD ranked its faces and endings, and with D3 chose the arrangement, and but for magnetic metals and some other magnets set the film's thinning and inner displacements and each slab's far face, which DFT holds as they are. r²SCAN+rVV10 in our DFT code (PAW, 480 eV, dipole correction) relaxed up to 6 Å on each side of the interface, and the same atoms of each slab alone, for up to three pairs of endings. The values are those of the pair with the highest work of separation less the cost of its two cuts, which is the potential's less what the bare slabs gain in DFT. Band edges are those of the unstrained bulk crystals in HSE06, plus any spin–orbit shift from r²SCAN in VASP, lined up by the atoms' potentials in each slab's middle, and followed to the interface along any field there.", "check_against_measurements": {"summary": "The valence offsets were compared with published measurements on 103 pairs, whatever face was measured, and the conduction offsets on 40, many of them derived from measured gaps. They were 0.91 and 0.93 eV off (root mean square). Half of the valence offsets were within 0.38 eV, but 19 missed by over 1 eV, and the worst by 3.9 eV. Sorted afterwards, those with a face that is said to be made neutral by a partly filled plane, or with a warning of a field, did no better than predicting no change, and those with a gap of over 6 eV were about 1.2 eV off. The work and the dipole are unchecked. About a fifth of the library was added after this comparison: most of its magnets, ordered alloys and semimetals, every crystal of over 24 atoms, and those with Pr, Nd or a noble gas.", "properties": {"valence offset": {"bar": "missed, with a mean error in a change of 0.92 eV, against a bar of 0.35 and 1.76 for predicting no change", "least_change_taken_as_resolved": "0.95 eV"}, "conduction offset": {"bar": "missed, with a mean error in a change of 0.70 eV, against a bar of 0.35 and 1.42 for predicting no change", "least_change_taken_as_resolved": "0.95 eV"}}}, "known_limit": "Our DFT code often warns that a k-mesh, which is shifted off Γ, lacks the crystal's symmetry. For 107 bulk crystals with that warning, the HSE06 gaps were within 0.1 eV of VASP's. Its effect on the slabs is untested.", "warnings": ["Spin–orbit coupling may close or invert HgCdTe₂'s gap, which these edges don't allow for, so they may be out by a few tenths of an eV.", "Under this face, HgCdTe₂'s ordered cell has planes with unlike shares of Hg and Cd, where a random alloy's are alike. So its bare levels and the values belong to this ordering and ending, and needn't be the alloy's.", "HgCdTe₂ is a small ordered cell, which stands for a crystal whose mixed atoms are usually disordered. Its gap and band edges may differ from a random one's by a few tenths of an eV.", "Nothing tests how far the two crystals would react in time, or whether this interface could be grown. Other faces, endings or oxygen contents can give very different values."], "caution": "Some of these results are doubtful; see the notes after them.", "substrate": {"formula": "InI", "space_group": "Cmcm", "lattice_lengths_A": [4.852, 12.628, 4.711], "face": "(010)", "cells_in_the_ending": 1, "outer_planes_before_relaxing": "In, I at 0.6 Å", "on_the_relaxed_bare_face": "each element's outermost atom lies at a depth of 0.0 Å for In and 0.6 Å for I", "hse06_gap_eV": 1.42, "r2scan_rvv10_gap_without_spin_orbit_coupling_eV": 1.26, "spin_orbit_coupling_included": true, "bare_ionisation_energy_eV": 4.68, "bare_electron_affinity_eV": 3.27}, "film": {"formula": "HgCdTe2", "space_group": "P-4m2", "lattice_lengths_A": [4.609, 4.609, 6.555], "face": "(100)", "cells_in_the_ending": 1, "outer_planes_before_relaxing": "CdTe, HgTe at 2.3 Å", "on_the_relaxed_bare_face": "each element's outermost atom lies at a depth of 0.0 Å for Te, 0.8 Å for Cd and 2.4 Å for Hg", "note": "The lattice lengths are the unstrained crystal's, and the bare levels the strained film's.", "hse06_gap_eV": 0.43, "r2scan_rvv10_gap_without_spin_orbit_coupling_eV": 0.29, "spin_orbit_coupling_included": true, "bare_ionisation_energy_eV": 5.12, "bare_electron_affinity_eV": 4.69}, "fit": "3 cells of HgCdTe₂(100) on 4 of InI(010), with [010] along [001], in 91.4 Å² and 124 atoms; the film is strained by +2.2% and −1.3% in the plane and +0.0% along its normal", "values": {"valence_offset_eV": 0.05, "conduction_offset_eV": -0.93, "work_of_separation_J_per_m2": 0.24, "shortest_distance_across_A": 2.96, "interface_dipole_eV": 0.49, "alignment": "between types I and II, as the two valence edges are nearly level"}, "standard_errors": {"work_of_separation_J_per_m2": 0.01, "valence_offset_eV": 0.23, "conduction_offset_eV": 0.23, "interface_dipole_eV": 0.2, "shortest_distance_across_A": 0.25}, "definitions": {"valence_offset_eV": "The film's valence edge less the substrate's.", "conduction_offset_eV": "The film's conduction edge less the substrate's.", "work_of_separation_J_per_m2": "The energy to part the interface into two relaxed slabs, with the film still strained.", "shortest_distance_across_A": "The shortest distance between an atom of the substrate and one of the film.", "interface_dipole_eV": "How far joining raises the film's levels against the substrate's, from where a common vacuum level puts them.", "standard_errors": "Rough allowances for tied endings, a field in a slab, charge in r²SCAN's bands or a semimetal's gap on the k-mesh. They aren't statistical, and leave out the method's own error."}, "search": ["the learned potential PET-MAD, with D3's dispersion, relaxed 32 placings of 2 pairs of endings, and has a work of separation of 0.26 J/m² for this one", "InI ends, before relaxing and in one cell of its face, in In, I at 0.6 Å", "HgCdTe₂ ends, before relaxing and in one cell of its face, in CdTe, HgTe at 2.3 Å", "HgCdTe₂'s indices are on its ordered cell's axes, and its (100) is the (110) face of its parent zincblende"], "other_endings": ["in the same DFT with HgCdTe₂ ending in HgTe, CdTe at 2.3 Å, which ranks 0.01 J/m² behind: valence offset −0.42 eV, conduction offset −1.40 eV, dipole +0.09 eV and work of separation 0.22 J/m², with a bare ionisation energy of 5.19 eV for HgCdTe₂ and Hg–In nearest across (its joined cell's furthest atom, of Hg, moved 0.81 Å; less sure, for charge in r²SCAN's own bands)", "another pair of endings ties with the first, in this ranking or in the potential's alone, so its values could have come first"], "bonding": "shortest distance across 2.96 Å (Cd–I, the film's atom first); contacts within 1.17 times their covalent radii and 0.7 Å of both atoms' shortest: Cd–I 1.1 per nm² at 2.96 Å, Te–In 2.2 per nm² at 3.21–3.27 Å", "structure": {"cell_A": [[4.711, 0.0, 0.0], [0.0, 19.408, 0.0], [0.0, 0.0, 60.48]], "symbols": "In I I In In I I In In I I In In I I In In I I In In I I In In I I In In I I In In I I In In I I In In I I In In I I In In I I In In I I In In I I In In I I In Hg Te Cd Te Hg Te Cd Te Hg Te Cd Te Hg Te Cd Te Hg Te Cd Te Hg Te Cd Te Hg Te Cd Te Hg Te Cd Te Hg Te Cd Te Hg Te Cd Te Hg Te Cd Te Hg Te Cd Te Hg Te Cd Te Hg Te Cd Te Hg Te Cd Te", "substrate_atoms": 64, "positions_from_the_learned_potential_A": [[1.19, 4.85, 6.82], [3.54, 2.43, 7.39], [1.18, 0.0, 10.03], [3.53, 2.42, 10.61], [1.18, 2.43, 13.12], [3.53, 4.85, 13.71], [1.18, 2.43, 16.33], [3.53, 0.0, 16.92], [1.18, 4.85, 19.44], [3.53, 2.43, 20.03], [1.18, 0.0, 22.65], [3.53, 2.43, 23.23], [1.18, 2.38, 25.83], [3.52, 4.82, 26.34], [1.16, 2.39, 29.0], [3.51, 19.4, 29.52], [1.19, 9.7, 6.82], [3.54, 7.28, 7.39], [1.18, 4.85, 10.03], [3.53, 7.27, 10.61], [1.18, 7.28, 13.12], [3.53, 9.7, 13.71], [1.18, 7.28, 16.33], [3.53, 4.85, 16.92], [1.18, 9.7, 19.44], [3.53, 7.28, 20.03], [1.18, 4.85, 22.65], [3.53, 7.28, 23.23], [1.18, 7.26, 25.8], [3.52, 9.71, 26.39], [1.16, 7.25, 28.97], [3.51, 4.79, 29.62], [1.19, 14.55, 6.82], [3.54, 12.13, 7.39], [1.18, 9.7, 10.03], [3.53, 12.12, 10.61], [1.18, 12.13, 13.12], [3.53, 14.56, 13.71], [1.18, 12.13, 16.33], [3.53, 9.7, 16.92], [1.18, 14.56, 19.44], [3.53, 12.13, 20.03], [1.18, 9.7, 22.65], [3.53, 12.13, 23.23], [1.17, 12.1, 25.93], [3.52, 14.64, 26.25], [1.16, 12.15, 29.12], [3.51, 9.61, 29.72], [1.19, 19.41, 6.82], [3.54, 16.99, 7.39], [1.18, 14.56, 10.03], [3.53, 16.97, 10.61], [1.18, 16.98, 13.12], [3.53, 19.41, 13.71], [1.18, 16.98, 16.33], [3.53, 14.56, 16.92], [1.18, 19.41, 19.44], [3.53, 16.98, 20.03], [1.18, 14.56, 22.65], [3.53, 16.98, 23.23], [1.17, 16.92, 25.56], [3.52, 19.31, 26.2], [1.16, 16.98, 30.29], [3.51, 14.6, 29.66], [3.5, 2.63, 52.9], [1.14, 16.85, 53.66], [1.14, 18.28, 51.23], [3.49, 0.46, 51.15], [3.49, 2.16, 48.86], [1.14, 16.7, 48.86], [1.14, 18.33, 46.56], [3.49, 0.5, 46.56], [3.49, 2.16, 44.25], [1.14, 16.7, 44.25], [1.14, 18.33, 41.95], [3.49, 0.5, 41.95], [3.49, 2.16, 39.64], [1.14, 16.7, 39.64], [1.14, 18.33, 37.34], [3.49, 0.5, 37.34], [3.52, 2.08, 35.01], [1.15, 16.72, 35.0], [1.15, 18.55, 32.86], [3.51, 0.68, 32.58], [3.5, 15.57, 52.9], [1.14, 10.38, 53.66], [1.14, 11.81, 51.23], [3.49, 13.4, 51.15], [3.49, 15.1, 48.86], [1.14, 10.23, 48.86], [1.14, 11.86, 46.56], [3.49, 13.44, 46.56], [3.49, 15.1, 44.25], [1.14, 10.23, 44.25], [1.14, 11.86, 41.95], [3.49, 13.44, 41.95], [3.49, 15.1, 39.64], [1.14, 10.23, 39.64], [1.14, 11.86, 37.34], [3.49, 13.44, 37.34], [3.51, 15.14, 35.06], [1.14, 10.13, 35.07], [1.14, 12.22, 33.25], [3.49, 13.55, 32.66], [3.5, 9.1, 52.9], [1.14, 3.91, 53.66], [1.14, 5.34, 51.23], [3.49, 6.93, 51.15], [3.49, 8.63, 48.86], [1.14, 3.76, 48.86], [1.14, 5.39, 46.56], [3.49, 6.97, 46.56], [3.49, 8.63, 44.25], [1.14, 3.76, 44.25], [1.14, 5.39, 41.95], [3.49, 6.97, 41.95], [3.49, 8.63, 39.64], [1.14, 3.76, 39.64], [1.14, 5.39, 37.34], [3.49, 6.97, 37.34], [3.5, 8.5, 34.97], [1.16, 3.74, 35.05], [1.14, 5.82, 33.23], [3.5, 7.13, 32.48]], "relaxed_positions_A": [[1.19, 4.85, 6.82], [3.54, 2.43, 7.39], [1.18, 0.0, 10.03], [3.53, 2.42, 10.61], [1.18, 2.43, 13.12], [3.53, 4.85, 13.71], [1.18, 2.43, 16.33], [3.53, 0.0, 16.92], [1.18, 4.85, 19.44], [3.53, 2.43, 20.03], [1.18, 0.0, 22.65], [3.53, 2.43, 23.23], [1.17, 2.39, 25.79], [3.52, 4.82, 26.37], [1.16, 2.38, 29.04], [3.51, 19.41, 29.47], [1.19, 9.7, 6.82], [3.54, 7.28, 7.39], [1.18, 4.85, 10.03], [3.53, 7.27, 10.61], [1.18, 7.28, 13.12], [3.53, 9.7, 13.71], [1.18, 7.28, 16.33], [3.53, 4.85, 16.92], [1.18, 9.7, 19.44], [3.53, 7.28, 20.03], [1.18, 4.85, 22.65], [3.53, 7.28, 23.23], [1.17, 7.27, 25.8], [3.52, 9.71, 26.42], [1.16, 7.24, 29.0], [3.51, 4.79, 29.59], [1.19, 14.55, 6.82], [3.54, 12.13, 7.39], [1.18, 9.7, 10.03], [3.53, 12.12, 10.61], [1.18, 12.13, 13.12], [3.53, 14.56, 13.71], [1.18, 12.13, 16.33], [3.53, 9.7, 16.92], [1.18, 14.56, 19.44], [3.53, 12.13, 20.03], [1.18, 9.7, 22.65], [3.53, 12.13, 23.23], [1.17, 12.1, 25.89], [3.53, 14.62, 26.24], [1.16, 12.12, 29.17], [3.51, 9.64, 29.69], [1.19, 19.41, 6.82], [3.54, 16.99, 7.39], [1.18, 14.56, 10.03], [3.53, 16.97, 10.61], [1.18, 16.98, 13.12], [3.53, 19.41, 13.71], [1.18, 16.98, 16.33], [3.53, 14.56, 16.92], [1.18, 19.41, 19.44], [3.53, 16.98, 20.03], [1.18, 14.56, 22.65], [3.53, 16.98, 23.23], [1.17, 16.92, 25.53], [3.53, 19.31, 26.21], [1.16, 16.97, 30.37], [3.51, 14.58, 29.58], [3.51, 2.65, 52.91], [1.15, 16.86, 53.67], [1.15, 18.29, 51.24], [3.5, 0.48, 51.16], [3.5, 2.17, 48.87], [1.15, 16.72, 48.87], [1.15, 18.35, 46.57], [3.5, 0.51, 46.57], [3.5, 2.17, 44.26], [1.15, 16.72, 44.26], [1.15, 18.35, 41.96], [3.5, 0.51, 41.96], [3.5, 2.17, 39.65], [1.15, 16.72, 39.65], [1.15, 18.35, 37.35], [3.5, 0.51, 37.35], [3.51, 2.09, 35.0], [1.15, 16.74, 35.02], [1.15, 18.58, 32.85], [3.51, 0.72, 32.59], [3.51, 15.58, 52.91], [1.15, 10.39, 53.67], [1.15, 11.83, 51.24], [3.5, 13.42, 51.16], [3.5, 15.11, 48.87], [1.15, 10.25, 48.87], [1.15, 11.88, 46.57], [3.5, 13.45, 46.57], [3.5, 15.11, 44.26], [1.15, 10.25, 44.26], [1.15, 11.88, 41.96], [3.5, 13.45, 41.96], [3.5, 15.11, 39.65], [1.15, 10.25, 39.65], [1.15, 11.88, 37.35], [3.5, 13.45, 37.35], [3.5, 15.15, 35.04], [1.15, 10.14, 35.1], [1.14, 12.22, 33.27], [3.5, 13.55, 32.69], [3.51, 9.12, 52.91], [1.15, 3.92, 53.67], [1.15, 5.36, 51.24], [3.5, 6.95, 51.16], [3.5, 8.64, 48.87], [1.15, 3.78, 48.87], [1.15, 5.41, 46.57], [3.5, 6.98, 46.57], [3.5, 8.64, 44.26], [1.15, 3.78, 44.26], [1.15, 5.41, 41.96], [3.5, 6.98, 41.96], [3.5, 8.64, 39.65], [1.15, 3.78, 39.65], [1.15, 5.41, 37.35], [3.5, 6.98, 37.35], [3.5, 8.51, 34.95], [1.15, 3.74, 35.09], [1.14, 5.82, 33.28], [3.5, 7.11, 32.51]], "largest_force_eV_per_A": 0.056}, "notes_on_the_results": {"warnings": ["The joined cell has rearranged, moving an atom of I in InI by 1.4 Å, and another search could end elsewhere."]}, "run_times": ["structure search with the learned potential PET-MAD and D3 (124 atoms): 125 s on 16 vCPUs (Intel Xeon).", "r²SCAN+rVV10 potentials and edges of a bulk crystal in our DFT code, 2 runs (4 atoms): 4 s each on 16 vCPUs (AMD EPYC).", "HSE06 band edges of a bulk crystal in our DFT code, 2 runs (4 atoms): 8 s each on 16 vCPUs (AMD EPYC).", "r²SCAN+rVV10 relaxation of a slab in our DFT code, 5 runs (60 to 124 atoms): 45 to 709 s each on 16 vCPUs (AMD EPYC).", "r²SCAN+rVV10 single point of a slab in our DFT code, 5 runs (60 to 124 atoms): 89 to 572 s each on 16 vCPUs (Intel Xeon)."]}